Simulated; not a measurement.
{"material": "amorphous Mg₄₃Al₃₀Si₂₇ oxide", "family": "silicate, aluminate and oxynitride glasses", "design": {"Al": 30, "Mg": 43, "Sr": 0, "La": 0, "Y": 0, "Sc": 0, "Ta": 0, "Ti": 0, "nitrogen": 0}, "nominal_atomic_percent": {"Mg": 17.77, "Al": 12.4, "Si": 11.16, "O": 58.68}, "method": "One small cell of this glass, which a learned potential quenched from the melt. r²SCAN in the DFT code relaxed the atoms without spin, in a cell whose volume the potential had set, and HSE06 was run on the result. A gap lies between a cell's highest filled and lowest empty levels at Γ, so tail and defect states count. The formation energy is from the elements' crystals and O₂ and N₂ molecules, with no correction. The quench is many orders of magnitude faster than any real melt's, and the glass has no hydrogen or pores, so a deposited film may be denser or lighter. This composition may crystallise or unmix when it is really melted.", "check_against_measurements": "None of these values has been checked against measurements.", "atoms_in_the_cell": {"Al": 10, "Mg": 14, "O": 47, "Si": 9}, "shows_crystalline_order": false, "formation_energy_ev_per_atom": -2.959, "r2scan_gap_ev": 4.175, "hse06_gap_ev": 5.258, "relaxation": {"converged": true, "steps": 5, "energy_change_ev": -0.058, "largest_force_left_ev_per_angstrom": 0.064}, "structure_from_the_learned_potential": {"cubic_cell_side_angstrom": 9.931, "positions_angstrom": {"Al": [[6.365, 9.748, 2.013], [7.1, 1.585, 6.994], [0.082, 3.134, 3.516], [2.992, 9.389, 9.517], [0.095, 7.174, 1.169], [8.182, 4.756, 2.482], [4.88, 1.127, 4.83], [9.42, 6.441, 5.331], [9.188, 0.189, 3.097], [2.874, 3.367, 9.705]], "Mg": [[0.122, 4.303, 0.06], [3.738, 1.57, 2.218], [4.831, 8.386, 4.248], [0.481, 1.75, 7.686], [4.226, 8.682, 7.345], [2.073, 0.139, 5.849], [4.764, 4.862, 7.806], [7.531, 1.906, 0.673], [0.672, 8.2, 7.773], [1.899, 4.9, 2.415], [1.047, 1.648, 1.026], [2.912, 6.216, 6.075], [6.557, 6.711, 6.93], [6.622, 3.834, 4.721]], "O": [[9.664, 8.163, 9.51], [0.023, 4.18, 2.039], [6.896, 4.662, 6.578], [7.464, 3.899, 0.912], [6.604, 1.812, 8.665], [8.699, 7.576, 6.542], [8.446, 6.108, 1.001], [4.187, 9.72, 5.719], [2.616, 0.548, 0.855], [8.593, 2.593, 7.067], [2.315, 9.373, 7.867], [1.13, 6.946, 5.191], [9.47, 8.85, 1.838], [3.385, 7.086, 4.161], [8.726, 9.331, 4.545], [5.09, 0.268, 3.286], [3.337, 5.014, 9.215], [3.058, 7.675, 9.884], [2.747, 3.272, 1.524], [1.74, 9.245, 4.058], [1.155, 5.921, 0.295], [9.336, 0.958, 0.011], [6.12, 2.096, 5.616], [3.661, 2.297, 4.3], [0.387, 1.527, 2.934], [1.789, 6.585, 7.756], [6.332, 7.266, 5.06], [1.788, 2.083, 6.168], [5.475, 1.328, 1.014], [7.226, 9.316, 0.402], [3.44, 4.287, 6.127], [1.564, 3.876, 4.202], [4.58, 6.788, 7.105], [8.638, 4.686, 8.675], [7.309, 9.808, 6.788], [4.652, 9.826, 8.908], [4.187, 2.573, 8.9], [6.324, 5.767, 8.975], [6.523, 5.297, 3.184], [6.365, 8.016, 2.66], [7.721, 0.886, 2.426], [1.22, 2.887, 9.242], [8.361, 3.572, 3.866], [1.263, 6.895, 2.566], [0.029, 9.868, 6.805], [9.477, 4.945, 6.178], [8.576, 6.478, 3.745]], "Si": [[6.935, 6.838, 3.629], [8.629, 9.198, 6.123], [7.527, 5.218, 9.835], [2.623, 3.164, 5.275], [1.874, 7.664, 3.893], [2.407, 6.361, 9.221], [8.825, 9.361, 0.352], [5.179, 1.367, 9.331], [8.4, 4.222, 7.087]]}}, "structure_relaxed_by_dft": {"cubic_cell_side_angstrom": 9.931, "positions_angstrom": {"Al": [[6.379, 9.742, 2.019], [7.1, 1.592, 6.987], [0.088, 3.128, 3.512], [2.986, 9.393, 9.512], [0.1, 7.186, 1.172], [8.199, 4.748, 2.491], [4.882, 1.111, 4.823], [9.414, 6.448, 5.342], [9.19, 0.184, 3.106], [2.884, 3.377, 9.708]], "Mg": [[0.141, 4.308, 0.05], [3.737, 1.563, 2.208], [4.817, 8.367, 4.232], [0.503, 1.743, 7.685], [4.229, 8.693, 7.344], [2.083, 0.135, 5.84], [4.769, 4.889, 7.845], [7.518, 1.879, 0.68], [0.676, 8.187, 7.763], [1.909, 4.909, 2.392], [1.048, 1.637, 1.023], [2.91, 6.206, 6.066], [6.554, 6.73, 6.915], [6.637, 3.852, 4.73]], "O": [[9.663, 8.172, 9.502], [0.028, 4.169, 2.037], [6.902, 4.672, 6.596], [7.477, 3.89, 0.92], [6.595, 1.809, 8.658], [8.67, 7.574, 6.548], [8.458, 6.099, 1.012], [4.178, 9.708, 5.705], [2.62, 0.553, 0.85], [8.599, 2.6, 7.065], [2.314, 9.372, 7.859], [1.117, 6.971, 5.21], [9.467, 8.858, 1.828], [3.359, 7.079, 4.172], [8.706, 9.326, 4.548], [5.079, 0.254, 3.27], [3.336, 5.025, 9.224], [3.051, 7.684, 9.882], [2.751, 3.274, 1.521], [1.728, 9.243, 4.059], [1.166, 5.927, 0.305], [9.335, 0.95, 0.003], [6.119, 2.1, 5.603], [3.663, 2.29, 4.287], [0.382, 1.527, 2.922], [1.794, 6.583, 7.759], [6.314, 7.254, 5.047], [1.798, 2.081, 6.161], [5.477, 1.336, 1.002], [7.226, 9.332, 0.394], [3.443, 4.287, 6.118], [1.571, 3.883, 4.198], [4.58, 6.791, 7.106], [8.642, 4.693, 8.684], [7.299, 9.814, 6.788], [4.642, 9.839, 8.896], [4.187, 2.58, 8.89], [6.315, 5.755, 9.006], [6.529, 5.288, 3.178], [6.392, 8.015, 2.661], [7.716, 0.896, 2.443], [1.23, 2.878, 9.243], [8.371, 3.571, 3.878], [1.246, 6.898, 2.578], [0.025, 9.851, 6.802], [9.489, 4.946, 6.194], [8.566, 6.458, 3.77]], "Si": [[6.934, 6.831, 3.629], [8.622, 9.196, 6.122], [7.524, 5.213, 9.854], [2.629, 3.164, 5.27], [1.861, 7.667, 3.902], [2.409, 6.367, 9.225], [8.824, 9.361, 0.347], [5.171, 1.372, 9.323], [8.403, 4.23, 7.094]]}}, "run_times": ["a learned potential's quench at 7 K/ps in LAMMPS, 4 melts to a run, 4 runs (399 to 404 atoms): 3,877 to 3,946 s each on 4 vCPUs (AMD EPYC).", "a learned potential's quench of 6 small cells in LAMMPS (80 atoms): 199 s on 4 vCPUs (AMD EPYC).", "r²SCAN relaxation, 6 runs (80 to 82 atoms): 16 to 44 s each on 16 vCPUs (AMD EPYC, Intel Xeon).", "r²SCAN single point, 6 runs (80 to 82 atoms): 5 to 19 s each on 16 vCPUs (AMD EPYC, Intel Xeon).", "HSE06 single point, 6 runs (80 to 82 atoms): 14 to 23 s each on 16 vCPUs (AMD EPYC, Intel Xeon)."]}